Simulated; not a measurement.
{"reaction": "CuCl + HBr → CuHBrCl", "what": "Oxidative addition in the gas: the metal inserts into the Br–H bond of HBr.", "about": "One reaction of two uncharged molecules in the gas. The first is a precursor for atomic layer or chemical vapour deposition, a fragment of one or the product of its earlier exchanges, and the other a co-reactant, etchant, by-product or radical that it may meet. Such reactions run where doses overlap, and are only analogues of those on a surface. The reaction was listed by rule, so the same pair may react faster in another way, and its molecules may never have been made. Each is taken as a monomer, though some, such as BH3 and many of Al's, dimerise. Formulas show which atoms are joined, and no multiple bonds.", "method": {"program": "PySCF 2.15.1, in Gaussian basis sets with density fitting. Elements beyond Kr have scalar-relativistic core potentials, and lighter ones no relativity.", "search": "The learned potential OrbMol-v2 searched each molecule's shapes, conformers and spins. It sought the path from random guesses with the bonds half made, and by drawing the free molecules together, and followed each saddle down on both sides. Isomers of one complex are taken to interconvert freely.", "structures": "The lowest few forms of each molecule and the lowest path's saddles were relaxed in ωB97X-D3(BJ), in def2-TZVP with def2-SVP on C and H. So were that path's intermediates, and the reactants' complex and the deepest one where the potential binds them by over 34 kJ/mol, in one whole spin. That functional also gave the harmonic vibrations (by finite differences), the dipoles, the Mayer bond orders and the Hirshfeld charges, whose free atoms are spherical, spin-restricted Hartree–Fock ones.", "energies": "Single points on those structures in def2-TZVPD, with no counterpoise correction. ωB97M-V is the main method, and each molecule has the spin that is lowest in it. Open shells are unrestricted, and so is a singlet saddle, pair's complex or molecule with a partly filled d shell, where ωB97X-D3(BJ) finds that lower. Those states were tested for stability only in that functional, from which the others start. The d⁰ molecules of Cr, Ru and Os were tested too, unless a doubt says otherwise, but are taken as open shells only where all four functionals prefer that by 8 kJ/mol or more, since exact exchange favours it. Other singlet molecules are restricted and untested. r²SCAN has no exact exchange, and usually puts barriers too low. Spin–orbit coupling is left out, but for the levels of free O, OH and halogen atoms, which are from separate first-order PBE0 runs in our DFT code.", "CCSD(T)": "On restricted Hartree–Fock orbitals with a frozen core, in def2-TZVPP, plus MP2's change on going to def2-QZVPP. It isn't extrapolated to a complete basis. Transition metals' outer s and p shells, and the d shells of Ga to Br and In to I, are correlated in these valence bases with no counterpoise correction, which overbinds their saddles and complexes (by up to 26 kJ/mol, or 39%, in a few tests in MP2).", "thermal_terms": "Ideal gases at 1 bar, of rigid rotors with unscaled harmonic vibrations, each in one conformer. The entropy of modes under about 100 cm⁻¹ is damped by Grimme's formula. All the methods share these terms.", "rates": "Transition-state theory from the free reactants over each saddle, with Eckart's tunnelling. That is in series with their meeting, as hard spheres 5 Å across, and with the products' parting, by detailed balance with such a meeting (or for a single product, with its falling apart at kT/h). They're forward rates, in the limit of high pressure, with any complex in a steady state. An error of 10 kJ/mol changes one eightfold at 300 °C. The shared entropies' error can be tenfold too, and isn't in the spread."}, "known_errors": ["Against measurements on small molecules, ωB97M-V missed three of our five marks. Its reaction enthalpies are off by 7 kJ/mol on average (8%) in 27 cases with no transition metal, which passed, and by 20 (24%) in 14 with one, which missed. Its 16 rates of abstraction are off threefold on average, which passed. Its 12 other rates are off twentyfold, and their changes between like cases by 106%, which missed. The worst are its only two of transition metals: Ti(NMe2)4 with NH3 is ten million times too slow, for no known reason, and Fe(CO)4 with H2, which changes spin, 20,000 times too fast. Its 20 activation energies are off by 7 kJ/mol (42%), which missed. In that order CCSD(T), which lacks that Ti case, is off by 6%, 16%, elevenfold, eightfold and 21%. Four more cases have no calculated rate. Nearly all the rates are of silanes and germanes, and none is of Mo, W, Ru, Rh or Ir, nor of an exchange between centres, a silylation, an addition to an oxo or a transfer of O.", "In 47 random cases with a rate, most of them small, a separate search from other random starts gave one over ten times higher in 1 (2%), by 300,000 times, and over ten times lower in 2.", "DFT refines only the potential's lowest saddle for a stage, unless that fails. "], "caution": "Some of these results are doubtful; see the notes after them.", "molecules": {"CuCl": {"spin": "singlet", "charges_e": ["Cu +0.42"], "dipole_D": 5.57, "symmetry_number": 1}, "HBr": {"spin": "singlet", "reacting_bonds": ["Br–H 1.42 Å, order 0.99"], "charges_e": ["Br -0.10"], "dipole_D": 0.95, "symmetry_number": 1}, "CuHBrCl": {"search": "This form is from a further search, which made its ligands change places. It's 8 kJ/mol under the first search's in ωB97M-V, from which the path was sought.", "spin": "triplet", "reacting_bonds": ["Cu–Br 2.37 Å, order 0.60", "Cu–H 1.49 Å, order 0.88"], "charges_e": ["Cu +0.44"], "dipole_D": 1.53, "symmetry_number": 1}}, "the_parted_bond_in_the_product": "Br–H 3.18 Å, order 0.03", "reaction_enthalpy_at_298_K_kJ_mol": {"ωB97M-V": 166.7, "PW6B95-D3(BJ)": 145.8, "PBE0-D3(BJ)": 138.9, "r²SCAN-D4": 96.4, "CCSD(T)": 172.2, "range": "75.8 kJ/mol, 53% of their mean size", "signs": "agree"}, "of_which_zero_point_kJ_mol": 2.2, "reaction_entropy_at_298_K_J_mol_K": -105.8, "ωB97M-V_reaction_free_energy_at_1_bar_kJ_mol": {"100 °C": 206.2, "200 °C": 216.7, "300 °C": 227.1, "400 °C": 237.4}, "paths": [{"whole_spin": "singlet", "tries": 240, "path": "None was found, which doesn't show that the reaction is slow.", "lowest_complexes_found": [{"what": "the reactants' complex", "enthalpy_over_the_free_reactants_at_298_K_kJ_mol": {"ωB97M-V": -81.0, "PW6B95-D3(BJ)": -81.8, "PBE0-D3(BJ)": -87.0, "r²SCAN-D4": -103.1, "range": "22.1 kJ/mol, 25% of their mean size", "signs": "agree"}, "entropy_at_298_K_J_mol_K": -114.3, "parting": ["Br–H 1.43 Å, order 0.95"], "forming": ["Cu–Br 2.34 Å, order 0.52", "Cu–H 2.88 Å, order 0.00"], "charge_on_the_first_reactants_atoms_e": -0.22}]}, {"whole_spin": "triplet", "tries": 192, "path": "The lowest found. A lower one may exist.", "stages": [{"saddle_between": "the reactants' complex and the product, by descents in DFT", "imaginary_mode_cm-1": "413i", "enthalpy_over_the_free_reactants_at_298_K_kJ_mol": {"ωB97M-V": 238.2, "PW6B95-D3(BJ)": 218.3, "PBE0-D3(BJ)": 202.3, "r²SCAN-D4": 163.8, "CCSD(T)": 236.8, "range": "74.4 kJ/mol, 35% of their mean size", "signs": "agree"}, "of_which_zero_point_kJ_mol": -2.7, "entropy_at_298_K_J_mol_K": -97.0, "parting": ["Br–H 1.49 Å, order 0.77"], "forming": ["Cu–Br 2.75 Å, order 0.35", "Cu–H 2.03 Å, order 0.24"], "charge_on_the_first_reactants_atoms_e": 0.01, "spin_on_them": 1.68, "structure_Å": "Cu 0.00 0.00 0.00; Cl -1.89 0.23 -0.92; Br -0.68 0.75 2.55; H 0.59 0.31 1.92"}]}], "rates": {"whole_spin": "triplet", "caution": "The singlet path has no rate, and may lie lower, so the real rate may be far higher than the one given.", "°C": [100, 200, 300, 400], "log10_rate_constant_cm3_per_molecule_and_s": {"ωB97M-V": [-44.8, -37.7, -33.0, -29.6], "PW6B95-D3(BJ)": [-42.0, -35.5, -31.1, -28.1], "PBE0-D3(BJ)": [-39.8, -33.7, -29.7, -26.8], "r²SCAN-D4": [-34.4, -29.4, -26.2, -23.9], "CCSD(T)": [-44.6, -37.5, -32.8, -29.5], "range": [10.4, 8.3, 6.8, 5.7]}, "ωB97M-V_log10_chance_per_collision": [-35.3, -28.2, -23.6, -20.3], "ωB97M-V_limited_at_300_°C_by": "a saddle", "ωB97M-V_tunnelling_factor_at_the_highest_saddle": [1.1, 1.1, 1.0, 1.0]}, "doubts": ["A single product has to lose its energy in collisions, so at a reactor's low pressure the rate can be far lower, or the product may fall apart in another way.", "The singlet path has no rate, and may lie lower, so the real rate may be far higher than the one given.", "Some of these results are doubtful; see the notes after them."], "notes_on_the_results": {"caution": ["No singlet minimum was found for CuHBrCl. In ωB97X-D3(BJ) every such start rearranged, the best to a form at least 247 kJ/mol lower, in which a new Br–H bond has formed and a ligand has left the Cu. So the values below are for a high-lying triplet, and not for what the pair would really form."], "doubts": ["CCSD(T) is unsure for CuHBrCl, whose T1 diagnostic is 0.056.", "In ωB97X-D3(BJ) CuHBrCl has a singlet form at least 247 kJ/mol lower, in which a new Br–H bond has formed and a ligand has left the Cu, so it may not last.", "The rate is the triplet path's, which the reactants in their lowest spins can reach only by a change of spin. That crossing wasn't calculated, and can make it far slower."]}, "run_times": ["search over shapes, conformers and spins, with the learned potential OrbMol-v2, 3 runs (2 to 4 atoms): 8 to 17 s each on 4 vCPUs (AMD EPYC).", "ωB97X-D3(BJ) relaxations and vibrations, and single points in four functionals, in PySCF, 4 runs (2 to 4 atoms): 22 to 808 s each on 16 vCPUs (AMD EPYC, Intel Xeon).", "ωB97X-D3(BJ) relaxations and vibrations, and single points in four functionals, in PySCF (2 atoms): 10 s on 4 vCPUs (AMD EPYC).", "search for a reaction's path, with the learned potential OrbMol-v2, 4 runs (4 atoms): 100 to 193 s each on 16 vCPUs (AMD EPYC).", "ωB97X-D3(BJ) relaxation of a complex, its vibrations, and single points in four functionals, in PySCF (4 atoms): 165 s on 4 vCPUs (AMD EPYC).", "ωB97X-D3(BJ) saddle search and vibrations, and single points in four functionals, in PySCF (4 atoms): 987 s on 4 vCPUs (AMD EPYC).", "CCSD(T) in a triple-zeta basis, and MP2 in that and a quadruple-zeta one, in PySCF, 2 runs (4 atoms): 942 to 1,594 s each on 8 vCPUs (AMD EPYC).", "CCSD(T) in a triple-zeta basis, and MP2 in that and a quadruple-zeta one, in PySCF, 2 runs (2 atoms): 6 to 59 s each on 4 vCPUs (AMD EPYC).", "search for forms with the ligands in other places, with the learned potential OrbMol-v2 (4 atoms): 22 s on 4 vCPUs (AMD EPYC)."]}